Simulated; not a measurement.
{"property": "how strain changes a point defect's energies", "host": "zinc-blende InP", "formula": "InP", "defect": "Sb on a site of In", "symbol": "Sb_In", "method": "Plane-wave PAW DFT, in a supercell of 256 sites with one k-point away from Γ, Gaussian smearing of 0.01 eV and no symmetry, at 0 K and without vibrations, dispersion or spin–orbit coupling. Each charge starts from its own lowest site, structure and spin, which a search of many sites, rebonded shapes and random moves had found in r²SCAN and HSE06, without strain. HSE06 relaxed the atoms to 0.005 eV/Å without strain, and to 0.01 at each strain of the series. DD-r²SCAN and r²SCAN each moved the atoms again, without strain. Each method has its own lattice and elastic constants, and its cutoff's middle is 390 eV in HSE06, 450 eV in DD-r²SCAN and 450 eV in r²SCAN. DD-r²SCAN is a dielectric-dependent global hybrid on r²SCAN, whose 10.3% of exact exchange is the inverse of r²SCAN's optical permittivity. Each relaxed cell was searched for lower electronic states, with an open shell's net spin held. A strained one starts from the unstrained structure and magnetic order, so another form may come lower under strain. Dipoles come from the stress less the perfect supercell's, averaged over the defect's own symmetry. Charged formation energies have Kumagai and Oba's correction, with r²SCAN's static permittivity and its slope in the strain. Their dipoles take the band edge's own slope, in place of the program's estimated offset.", "known_error": "Against measurements, and as a share of their mean size, HSE06 missed the volumes of 12 dopants in Si, Ge, GaAs and diamond by 20% on average, the pressure shifts of 16 levels in Si, Ge, GaAs and InP by 19%, and the traceless dipoles of 6 defects in Si and diamond by 26%, with every clear sign right. Most of those levels' shifts are largely the band's own. No other host was checked, and so no oxide or nitride.", "definitions": "Strain and stress are positive in tension. The conventional cell's a lies along x and its b in the plane of x and y, and tensors are listed as xx, yy, zz, yz, xz and xy. The elastic dipole is minus the formation energy's slope in the strain, with the atoms' chemical potentials fixed. The relaxation volume is that energy's slope in the pressure, where 1 Å³ is 6.24 meV/GPa. It's the crystal's change of volume at a fixed number of sites. An atom's listed neighbours are only its nearest, and may leave out bonds that are over about a tenth longer. A charged defect's values depend on where its electrons go, and have the Fermi level tied to the valence band's top unless they name the conduction band. Where a strain splits either edge, dipoles and slopes take its mean, while the series takes the highest valence state and the lowest conduction one. Under biaxial strain the crystal is a film on the named plane with a free face, and under uniaxial stress a bar along the named direction with free sides, both by linear elasticity.", "notes": [], "host_crystal": {"space_group": "F-43m", "a_b_c_Å": {"HSE06": [5.902, 5.902, 5.902], "DD-r²SCAN": [5.892, 5.892, 5.892], "r²SCAN": [5.907, 5.907, 5.907]}, "volume_per_atom_Å3": {"HSE06": 25.7, "DD-r²SCAN": 25.57, "r²SCAN": 25.76}, "bulk_modulus_GPa": {"HSE06": 69, "DD-r²SCAN": 71, "r²SCAN": 68}, "elastic_constants_in_HSE06_GPa": {"C11": 100, "C12": 54, "C44": 47}, "band_gap_eV": {"HSE06": 1.36, "DD-r²SCAN": 1.53, "r²SCAN": 1.03}, "gap_under_pressure_meV_per_GPa": {"HSE06": 88.5, "DD-r²SCAN": 87.7, "r²SCAN": 85.5}, "dipole_to_add_per_unit_charge_for_the_conduction_band_in_HSE06_eV": [6.1, 6.1, 6.1, 0.0, 0.0, 0.0]}, "states": [{"charge": 2, "net_spin_μB": 0, "structure_in_HSE06": {"point_group_within_0.04_Å": "-43m", "in_words": "One Sb has 4 P at 2.52 Å, and lies on a site of In, which in the perfect crystal has 4 neighbours at a mean 2.56 Å.", "nearest_atoms_Å": ["Sb 0.00 0.00 0.00", "P 1.46 1.46 -1.46", "P -1.46 1.46 1.46", "P 1.46 -1.46 1.46", "P -1.46 -1.46 -1.46"]}, "Bader_charges_and_volumes_in_HSE06": "Sb +0.86 e and 25.1 Å³; the perfect host's In +0.99 e and 21.4 Å³; the perfect host's P -0.99 e and 30.0 Å³", "elastic_dipole_eV": {"HSE06": [2.5, 2.5, 2.5, 0.0, 0.0, 0.0], "DD-r²SCAN": [2.6, 2.6, 2.6, 0.0, 0.0, 0.0], "r²SCAN": [2.8, 2.8, 2.8, 0.0, 0.0, 0.0]}, "relaxation_volume_Å3": {"HSE06": 5.8, "DD-r²SCAN": 5.9, "r²SCAN": 6.5}, "relaxation_volume_with_the_Fermi_level_at_the_conduction_band_Å3": {"HSE06": 34.2, "DD-r²SCAN": 34.0, "r²SCAN": 33.9}, "slopes_of_the_formation_energy": {"meV_per_%_of_biaxial_strain": {"(0 0 1)": {"HSE06": -23, "DD-r²SCAN": -24, "r²SCAN": -25}}, "meV_per_%_of_strain_under_uniaxial_stress": {"[1 1 0]": {"HSE06": -12, "DD-r²SCAN": -12, "r²SCAN": -13}}}}, {"charge": 1, "net_spin_μB": 1, "structure_in_HSE06": {"point_group_within_0.04_Å": "-43m", "in_words": "One Sb has 4 P at 2.62 Å, and lies on a site of In, which in the perfect crystal has 4 neighbours at a mean 2.56 Å. The largest moments, in μB, are 0.15 on P, 0.15 on P, 0.15 on P and 0.15 on P.", "nearest_atoms_Å": ["Sb 0.00 0.00 0.00", "P 1.51 1.51 -1.51", "P -1.51 1.51 1.51", "P 1.51 -1.51 1.51", "P -1.51 -1.51 -1.51"]}, "Bader_charges_and_volumes_in_HSE06": "Sb +0.83 e and 26.8 Å³", "elastic_dipole_eV": {"HSE06": [3.6, 3.6, 3.6, 0.0, 0.0, 0.0], "DD-r²SCAN": [3.8, 3.8, 3.8, 0.0, 0.0, 0.0], "r²SCAN": [3.8, 3.8, 3.8, 0.0, 0.0, 0.0]}, "relaxation_volume_Å3": {"HSE06": 8.4, "DD-r²SCAN": 8.5, "r²SCAN": 8.9}, "relaxation_volume_with_the_Fermi_level_at_the_conduction_band_Å3": {"HSE06": 22.5, "DD-r²SCAN": 22.6, "r²SCAN": 22.6}, "slopes_of_the_formation_energy": {"meV_per_%_of_biaxial_strain": {"(0 0 1)": {"HSE06": -34, "DD-r²SCAN": -35, "r²SCAN": -34}}, "meV_per_%_of_strain_under_uniaxial_stress": {"[1 1 0]": {"HSE06": -17, "DD-r²SCAN": -17, "r²SCAN": -17}}}}, {"charge": 0, "net_spin_μB": 0, "structure_in_HSE06": {"point_group_within_0.04_Å": "-43m", "in_words": "One Sb has 4 P at 2.70 Å, and lies on a site of In, which in the perfect crystal has 4 neighbours at a mean 2.56 Å.", "nearest_atoms_Å": ["Sb 0.00 0.00 0.00", "P -1.56 -1.56 -1.56", "P 1.56 1.56 -1.56", "P 1.56 -1.56 1.56", "P -1.56 1.56 1.56"]}, "Bader_charges_and_volumes_in_HSE06": "Sb +0.83 e and 27.9 Å³", "elastic_dipole_eV": {"HSE06": [5.2, 5.2, 5.2, 0.0, 0.0, 0.0], "DD-r²SCAN": [5.4, 5.4, 5.4, 0.0, 0.0, 0.0], "r²SCAN": [5.3, 5.3, 5.3, 0.0, 0.0, 0.0]}, "relaxation_volume_Å3": {"HSE06": 12.1, "DD-r²SCAN": 12.3, "r²SCAN": 12.4}, "slopes_of_the_formation_energy": {"meV_per_%_of_biaxial_strain": {"(0 0 1)": {"HSE06": -49, "DD-r²SCAN": -49, "r²SCAN": -48}}, "meV_per_%_of_strain_under_uniaxial_stress": {"[1 1 0]": {"HSE06": -24, "DD-r²SCAN": -25, "r²SCAN": -24}}}}], "levels": [{"transition": "(+2/+1)", "above_the_valence_band_eV": {"HSE06": 0.86, "DD-r²SCAN": 0.83, "r²SCAN": 0.54}, "growth_of_its_distance_from_the_valence_band_meV_per_GPa": {"HSE06": 16, "DD-r²SCAN": 16, "r²SCAN": 15}, "growth_of_its_distance_from_the_conduction_band_meV_per_GPa": {"HSE06": 72, "DD-r²SCAN": 71, "r²SCAN": 71}}, {"transition": "(+1/0)", "above_the_valence_band_eV": {"HSE06": 1.16, "DD-r²SCAN": 1.19, "r²SCAN": 0.89}, "growth_of_its_distance_from_the_valence_band_meV_per_GPa": {"HSE06": 24, "DD-r²SCAN": 23, "r²SCAN": 22}, "growth_of_its_distance_from_the_conduction_band_meV_per_GPa": {"HSE06": 65, "DD-r²SCAN": 64, "r²SCAN": 64}}], "agreement_of_the_methods": "Each of the defect's volumes and slopes has 3 methods. Of the 15 that aren't close to zero, they agree on every sign, and their range is a median 3% of the largest size. They agree on the order of the charges' volumes.", "series_in_HSE06": {"hydrostatic_pressure": {"volume_change_%": [-1.5, 0.0, 1.5], "pressure_GPa": [1.08, 0.0, -1.0], "band_gap_eV": [1.456, 1.364, 1.272], "charge_+2": {"change_in_formation_energy_meV": [38, 0, -37], "the_same_at_the_conduction_band_meV": [222, 0, -222], "mean_distance_from_Sb_to_its_4_nearest_P_Å": [2.51, 2.521, 2.531]}, "charge_+1": {"change_in_formation_energy_meV": [55, 0, -53], "the_same_at_the_conduction_band_meV": [147, 0, -145], "mean_distance_from_Sb_to_its_4_nearest_P_Å": [2.606, 2.619, 2.632]}, "charge_0": {"change_in_formation_energy_meV": [80, 0, -78], "mean_distance_from_Sb_to_its_4_nearest_P_Å": [2.683, 2.697, 2.71]}, "(+2/+1)_above_the_valence_band_eV": [0.873, 0.856, 0.84], "(+1/0)_above_the_valence_band_eV": [1.182, 1.157, 1.132]}, "biaxial_strain_on_(0 0 1)": {"strain_%": [-2.0, -1.0, 0.0, 1.0, 2.0], "stress_GPa": [-2.05, -0.99, 0.0, 0.94, 1.82], "volume_change_per_unit_strain": 0.93, "band_gap_eV": [1.398, 1.384, 1.364, 1.24, 1.119], "rise_of_the_valence_top_beyond_its_mean_slope_meV": [75, 36, 0, 66, 127], "what_spin–orbit_coupling_would_add_to_that_rise_meV": [-3, -2, 0, -21, -28], "charge_+2": {"change_in_formation_energy_meV": [193, 94, 0, 107, 204], "the_same_at_the_conduction_band_meV": [260, 133, 0, -141, -287], "mean_distance_from_Sb_to_its_4_nearest_P_Å": [2.507, 2.514, 2.521, 2.527, 2.534]}, "charge_+1": {"change_in_formation_energy_meV": [133, 67, 0, 31, 53], "the_same_at_the_conduction_band_meV": [167, 87, 0, -94, -193], "mean_distance_from_Sb_to_its_4_nearest_P_Å": [2.604, 2.611, 2.619, 2.627, 2.634]}, "charge_0": {"change_in_formation_energy_meV": [80, 45, 0, -53, -112], "mean_distance_from_Sb_to_its_4_nearest_P_Å": [2.682, 2.689, 2.697, 2.704, 2.712]}, "(+2/+1)_above_the_valence_band_eV": [0.796, 0.829, 0.856, 0.779, 0.705], "(+1/0)_above_the_valence_band_eV": [1.104, 1.134, 1.157, 1.074, 0.992]}, "uniaxial_stress_along_[1 1 0]": {"strain_%": [-1.0, 0.0, 1.0], "stress_GPa": [-0.97, 0.0, 0.94], "volume_change_per_unit_strain": 0.46, "band_gap_eV": [1.339, 1.364, 1.302], "rise_of_the_valence_top_beyond_its_mean_slope_meV": [51, 0, 32], "what_spin–orbit_coupling_would_add_to_that_rise_meV": [-18, 0, -8], "charge_+2": {"change_in_formation_energy_meV": [114, 0, 52], "the_same_at_the_conduction_band_meV": [63, 0, -72], "mean_distance_from_Sb_to_its_4_nearest_P_Å": [2.517, 2.521, 2.524]}, "charge_+1": {"change_in_formation_energy_meV": [63, 0, 9], "the_same_at_the_conduction_band_meV": [37, 0, -54], "mean_distance_from_Sb_to_its_4_nearest_P_Å": [2.614, 2.619, 2.622]}, "charge_0": {"change_in_formation_energy_meV": [13, 0, -40], "mean_distance_from_Sb_to_its_4_nearest_P_Å": [2.692, 2.697, 2.697]}, "(+2/+1)_above_the_valence_band_eV": [0.805, 0.856, 0.812], "(+1/0)_above_the_valence_band_eV": [1.107, 1.157, 1.108]}}, "run_times": ["HSE06 relaxation and search for lower states of the perfect supercell, in the DFT code (256 atoms): 72 s on one H200.", "HSE06 relaxation and search for lower states, in the DFT code, 3 runs (256 atoms): 76 to 105 s each on one H100.", "HSE06 relaxations and searches for lower states under strain of the perfect supercell, in the DFT code, 3 runs (256 atoms): 112 to 225 s each on one H200.", "HSE06 relaxations and searches for lower states under strain, in the DFT code, 3 runs (256 atoms): 496 to 532 s each on one H100.", "DD-r²SCAN relaxation and search for lower states of the perfect supercell, in the DFT code (256 atoms): 83 s on one H200.", "DD-r²SCAN relaxation and search for lower states, in the DFT code, 3 runs (256 atoms): 91 to 132 s each on one H100.", "r²SCAN relaxation and search for lower states of the perfect supercell, in the DFT code (256 atoms): 167 s on 32 vCPUs (AMD EPYC).", "r²SCAN relaxation and search for lower states, in the DFT code, 3 runs (256 atoms): 314 to 850 s each on 32 vCPUs (AMD EPYC 9755)."]}